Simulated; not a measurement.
{"film": "amorphous In–Zn oxide (In:Zn = 5:1)", "defect": "a doubly ionised oxygen vacancy", "series": "Oxygen vacancies in whole cells of amorphous In–Ga–Zn oxides, from film to film", "method": "Plane-wave PAW DFT in our DFT code, at the one k-point (¼, ¼, ¼) and at the film's own fixed lattice. r²SCAN found the structures, with the middle of a smooth cutoff at 330 eV in the searches and then at 540 eV. HSE06, DD-PBE0 and HISS are single points at those structures, at 510 eV. DD-PBE0 has 1/ε∞ = 0.244 of exact exchange, by the film's calculated ε∞, and HISS is a double range-separated hybrid. An even number of electrons was relaxed without spin, and then tested for a lower magnetic state in r²SCAN, but not in the hybrids. \"HSE06, relaxed\" has each structure converged again in HSE06. The search alone was at the k-point (½, ½, ½). A site is named by the metals about its O in the perfect film. A vacancy's site is the O's place that is left over when all O are matched to those by the least movement. The vacancy was relaxed at every O, and again with each near O halfway into it. Further starts came from a learned potential, which relaxed nine hard shakes at every O, and annealed the 16 lowest sites for 16 ps at up to 900 K. The neutral vacancy was relaxed at every O and about the lowest ionised forms, with metals drawn together, but had no anneal of its own, which may raise the level. A neutral form counts only if it keeps its electrons, though one that gives them to the conduction band may lie lower. A minimum or a hop wasn't kept if its atoms that move over 0.5 Å (16 or more, for a neutral form) form a chain across the cell, and so join their own images. A glass can relax for good when it's disturbed. So at low or limiting minima the defect was undone and the film relaxed, and any gain of over 0.05 eV was added back there, and at each minimum that is nearer to that film than to the first. That test can miss a gain, so a low site may still owe some of its depth to one. It can also find a gain that a form hadn't taken, which puts that form too high. A vacancy's O was put back in its own place and in other holes, 24 of them for the lowest sites. Hops between those minima were then tried in rounds, the likeliest to carry the flow first, by nudged elastic bands, and each saddle was converged and relaxed down both sides. It gets the lesser of their gains, and lies no lower than either. A converged elastic band also joins its own ends, at its top, and a low one that failed to was run longer, with twice the images. A band can step over a narrow saddle or a gain, or pass through a minimum or a hop that spans the cell, and so may join its ends too low. A minimum's chain across the cell was counted from the first film. But once the search had ended, up to two refused minima of charge +2 were tested further, if they lay over 0.05 eV under the lowest and had no chain as counted from a film that had relaxed for good. Each was kept if it stayed that low after more tests for a gain, and also after allowing for its change against plain vacancies in a cell four times as large. A gain that those tests found was also added back at any kept minimum that is nearer to its film than to every earlier one. The long-range barrier is the top of the lowest way that was found from a site to its own periodic image, over the cell's lowest site, without the zero-point energy. The diffusivity D is that of one defect in equilibrium on the whole periodic network, as the mean of three axes. The search aims at the lowest way in any direction, so D is often that of one channel, which repeats from cell to cell. Rates are from harmonic transition-state theory with quantum modes and no thermal expansion, times Skodje and Truhlar's tunnelling factor for a parabolic barrier. A prefactor is one saddle's rate divided by exp(−barrier/kT), so it includes the zero-point energy, which the barrier leaves out. Every method's rate has r²SCAN's prefactor, in which any other mode within 15 cm⁻¹ of zero counts as 15. The modes are the whole cell's, at the search's settings. A site's share of the time includes its vibrations' free energy, and a rate from the lowest site counts only for that site's share. Only the sites and saddles that matter most were converged at 540 eV, and have their own hybrids and modes. The rest keep the search's energies, moved as those moved on average, though a hybrid can reorder them by a few tenths of an eV. A linear fit of ours, of the hybrids' energies to interatomic distances, then picked any further minima of charge +2 that a hybrid might put under the lowest, and up to three of those were converged too. One was passed over if it lay in another relaxed film, or if its own or a neighbour's undoing showed a gain in r²SCAN, or by that fit one of over half its depth in a hybrid. No value is the fit's. It also picked saddles to converge, where their assumed heights made a hybrid's way across seem too low or too high. A step's free energy is never taken as lower than that of either end. Where unconverged minima more than halved D in that way, the weightiest were converged too. A missed hop would make D too low, and a missed deeper site too high. A real film also has rarer and deeper sites than one cell, and other defects that trap, so fewer defects should move more slowly there. A formation energy has the Fermi level at the same method's conduction edge, with the atoms at rest, counts O from ½O₂ and H from ½H₂, and has Kumagai and Oba's correction for a charge's images, as the mean over the cell's converged structures at that charge. The level is the Fermi level at which the lowest forms that were found at the two charges tie, wherever they lie in the cell. It's counted from that edge, so one in the gap is negative. D is the vacancy's, as the net flow of O that it carries, and not a tracer's. D at the edge is for the Fermi level at the conduction edge, if the ionised vacancy freely becomes the cell's lowest neutral one, which is assumed not to move. That one's hops would raise it, and a lower neutral form would lower it. It leaves out the charge +1, and the change in vibrations between those two. In, Ga and Zn count as bonded to O within 2.65, 2.35 and 2.5 Å, and to H within 2.45, 2.2 and 2.25. A bond to O is broken or made if it passes that by 0.15 Å on both sides.", "film's_making": "The film is modelled by 7 cubic, periodic and stoichiometric cells of 174 atoms, with no surface and no hydrogen of their own. A learned potential cooled each from a melt, at 30 K/ps from 1,900 to 700 K, at no pressure. Most compositions were cooled more slowly, but those like this one then tend to crystallise. 1 more of this film's cells was dropped for beginning to crystallise. r²SCAN relaxed the cells to zero pressure, though a cube keeps a shear stress of about 1 GPa, and aged them: it put a vacancy (neutral, and +2) or a proton at each O, or a hydride beside each metal atom, relaxed, undid that and relaxed again, and kept any form that was over 0.04 eV lower with no O–O or metal–metal bond. A wider search can still find lower ones. A sputtered or ALD film isn't made so, and its structure may differ.", "known_errors": "An ionised vacancy's change fills much of so small a cell, so one cell's figures are rough. In six cells of different compositions, r²SCAN's search went on with more starts at every O, about 65% more hops and a longer anneal at 1,000 K. That found a lower way across in three, by 0.10 to 0.32 eV, and moved the barrier by 0.13 eV (root mean square; 9%) and D at 300 °C by 0.9 of a decade. In 12 cells the lowest site and the two weightiest saddles were converged again in a cell eight times as large, in r²SCAN at the lower cutoff and with no new search. The heights of 19 saddles moved by 0.27 eV (root mean square; 19% of the mean barrier), and by up to 0.8, while 5 didn't converge. None of those cells was of lowered density. A minimum that is nearer to several relaxed films than to the first takes the greatest of their gains, which may be too much. At the search's own sites every method takes r²SCAN's gain, which the lowest has in about a third of the cells. Some of a site's depth in a hybrid may be a gain of the film's that r²SCAN lacks. The remaining tests were of single hops in such films. At the full cutoff and with opposite finite differences, 12 hops' r²SCAN prefactors moved by 0.08 of a decade (root mean square; 20%), but the harmonic approximation itself wasn't tested. At the same structures, 31 r²SCAN barriers differed in VASP by 0.05 eV (root mean square; 6%). Against the RPA at the same structures, 36 barriers of defects with H were on average 12% lower in r²SCAN, and 7 to 8% in HSE06 and DD-PBE0, while HISS's scattered by 12%. For 24 of bare vacancies, the root mean square difference was 5% in HSE06 and DD-PBE0, 10% in r²SCAN and 14% in HISS.", "lab_check": "We found no measured barrier or rate that is known to be this defect's, so these values are unchecked. Models of films' anneals and transistors' drift that were built on like calculations have missed their tests against measurements.", "cell": {"name": "cell 5", "atoms": "In60 Zn12 O102", "side_Å": 13.24, "film's_density_g/cm³": 6.63, "defects_per_cm³": "4e+20"}, "search": "717 relaxations and 630 tried hops gave 492 minima and 322 saddles that were kept. Of those, 9 sites and 12 tops were converged at 540 eV and kept, which in r²SCAN at 300 °C have 90% of the defect's time and 68% of the resistance. The main ones are given.", "lowest_sites": [{"site": "O 136 (In3)", "film's_change": {"furthest_move": "O by 1.38 Å", "move_over_0.5_Å": "8 O and 1 Zn", "bonds_broken": "4 In–O and 3 Zn–O", "bonds_made": "5 In–O and 1 Zn–O"}, "over_the_lowest_eV": {"r²SCAN": 0.0, "HSE06": 0.22, "DD-PBE0": 0.2, "HISS": 0.47, "HSE06, relaxed": 0.2}, "share_of_the_defect's_time_in_r²SCAN": {"100 °C": "10%", "400 °C": "5%"}, "notes": ["Here or in a minimum beside it the film itself has relaxed for good, for which 0.10 eV, from the search, was added to every method's energy."]}, {"site": "O 113 (In3Zn)", "film's_change": {"furthest_move": "O by 1.11 Å", "move_over_0.5_Å": "1 O and 1 In", "bonds_broken": "1 In–O", "bonds_made": "3 In–O and 1 Zn–O"}, "over_the_lowest_eV": {"r²SCAN": 0.01, "HSE06": 0.0, "DD-PBE0": 0.0, "HISS": 0.0, "HSE06, relaxed": 0.0}, "share_of_the_defect's_time_in_r²SCAN": {"100 °C": "0%", "400 °C": "0%"}, "notes": ["Here or in a minimum beside it the film itself has relaxed for good, for which 0.29 eV, from the search, was added to every method's energy."]}, {"site": "O 136 (In3)", "film's_change": {"furthest_move": "O by 1.33 Å", "move_over_0.5_Å": "3 O", "bonds_broken": "2 In–O", "bonds_made": "1 In–O"}, "over_the_lowest_eV": {"r²SCAN": 0.08, "HSE06": 0.31, "DD-PBE0": 0.3, "HSE06, relaxed": 0.26}, "share_of_the_defect's_time_in_r²SCAN": {"100 °C": "34%", "400 °C": "39%"}}], "lowest_way_across_in_r²SCAN": {"steps": 23, "sites": "O 90 (In4), O 136 (In3), O 158 (In3Zn), O 169 (In2Zn3), O 113 (In3Zn), O 144 (In4), O 128 (In3Zn), O 133 (In3Zn), O 138 (In3Zn), O 90 (In4)"}, "limiting_steps": [{"step": "O moves into the vacancy", "top": "a saddle", "sites": ["In3Zn", "In4"], "O_moves_Å": 1.55, "film's_change": {"furthest_move": "O by 1.55 Å", "move_over_0.5_Å": "4 O", "bonds_broken": "2 In–O", "bonds_made": "1 In–O"}, "moving_O's_metals": "In at 2.09 Å (6 O), In at 2.11 Å (5 O), In at 2.20 Å (5 O)", "imaginary_wavenumber_cm⁻¹": 76, "over_the_lowest_site_eV": {"r²SCAN": 0.98}, "prefactor_from_r²SCAN's_lowest_site_THz": {"100 °C": 1.6, "200 °C": 2.0, "300 °C": 2.3, "400 °C": 2.5}, "share_of_the_network's_resistance_in_r²SCAN": {"100 °C": "35%", "400 °C": "13%"}, "sets_the_barrier_in": ["r²SCAN"]}, {"step": "O moves into the vacancy", "top": "a saddle", "sites": ["In3Zn", "In3"], "O_moves_Å": 1.55, "film's_change": {"furthest_move": "O by 1.55 Å", "move_over_0.5_Å": "1 O, 1 Zn and 1 In", "bonds_broken": "3 In–O and 1 Zn–O", "bonds_made": "3 In–O"}, "moving_O's_metals": "In at 2.10 Å (5 O), In at 2.27 Å (6 O), In at 2.44 Å (6 O)", "imaginary_wavenumber_cm⁻¹": 75, "over_the_lowest_site_eV": {"r²SCAN": 1.14}, "prefactor_from_r²SCAN's_lowest_site_THz": {"100 °C": 130.0, "200 °C": 120.0, "300 °C": 120.0, "400 °C": 120.0}, "share_of_the_network's_resistance_in_r²SCAN": {"100 °C": "18%", "400 °C": "20%"}}, {"step": "O moves into the vacancy", "top": "a saddle", "sites": ["In3", "In4"], "O_moves_Å": 2.0, "film's_change": {"furthest_move": "O by 2.00 Å", "move_over_0.5_Å": "7 O and 4 In", "bonds_broken": "6 In–O", "bonds_made": "8 In–O and 1 Zn–O"}, "moving_O's_metals": "In at 2.00 Å (5 O), In at 2.10 Å (6 O)", "atoms_within_3.5_Å_of_the_moving_O_xyz": "O 0.00 0.00 0.00; In -1.55 -0.02 1.27; In 1.52 0.72 -1.25; O 2.03 -1.54 -0.70; In 0.83 -2.44 0.85; In -1.77 1.52 -1.50; O -1.55 -2.24 0.84; O -2.09 2.06 0.50; O 0.06 2.00 -2.21; O 2.95 0.86 0.34; O 1.05 -1.25 2.83; In 2.45 0.16 2.17; O -2.66 -0.25 -1.94", "imaginary_wavenumber_cm⁻¹": 143, "over_the_lowest_site_eV": {"r²SCAN": 1.03}, "prefactor_from_r²SCAN's_lowest_site_THz": {"100 °C": 8.6, "200 °C": 9.6, "300 °C": 10.0, "400 °C": 11.0}, "share_of_the_network's_resistance_in_r²SCAN": {"100 °C": "22%", "400 °C": "8%"}, "sets_the_barrier_in": ["HISS"]}, {"step": "O moves into the vacancy", "top": "a saddle", "sites": ["In3", "In3Zn"], "O_moves_Å": 1.88, "film's_change": {"furthest_move": "O by 1.88 Å", "move_over_0.5_Å": "3 O and 1 Zn", "bonds_broken": "1 In–O and 1 Zn–O", "bonds_made": "2 In–O"}, "moving_O's_metals": "In at 2.00 Å (4 O), In at 2.01 Å (5 O)", "imaginary_wavenumber_cm⁻¹": 151, "over_the_lowest_site_eV": {"r²SCAN": 0.92}, "prefactor_from_r²SCAN's_lowest_site_THz": {"100 °C": 6.8, "200 °C": 6.9, "300 °C": 7.0, "400 °C": 7.1}, "share_of_the_network's_resistance_in_r²SCAN": {"100 °C": "3%", "400 °C": "4%"}, "sets_the_barrier_in": ["HSE06", "DD-PBE0", "HSE06, relaxed"]}], "long-range_barrier_eV": {"r²SCAN": 0.98, "HSE06": 1.11, "DD-PBE0": 1.1, "HISS": 1.39, "HSE06, relaxed": 1.07}, "its_range_across_methods": {"eV": 0.41, "percent_of_their_mean": 36}, "that_barrier_plus_the_lowest_site's_formation_energy_eV": {"r²SCAN": 2.08, "HSE06": 2.11, "DD-PBE0": 2.68, "HISS": 3.2, "HSE06, relaxed": 2.21}, "plainly_relaxed_vacancies_over_the_lowest_site_in_r²SCAN_eV": {"least": 0.01, "median": 1.12}, "level_(+2/0)_between_the_lowest_forms,_from_the_conduction_edge_eV": {"r²SCAN": 0.64, "HSE06": 0.59, "DD-PBE0": 0.31, "HISS": 0.43, "HSE06, relaxed": 0.52}, "diffusivity": {"100 °C": {"log10_of_D_in_cm²/s": {"r²SCAN": -15.6, "HSE06": -14.8, "DD-PBE0": -14.9, "HISS": -17.1, "HSE06, relaxed": -15.1}, "range_in_decades": 2.3, "log10_of_D_at_the_edge": "the same"}, "200 °C": {"log10_of_D_in_cm²/s": {"r²SCAN": -12.8, "HSE06": -12.2, "DD-PBE0": -12.3, "HISS": -13.3, "HSE06, relaxed": -12.3}, "range_in_decades": 1.1, "log10_of_D_at_the_edge": "the same"}, "300 °C": {"log10_of_D_in_cm²/s": {"r²SCAN": -10.9, "HSE06": -10.5, "DD-PBE0": -10.6, "HISS": -11.0, "HSE06, relaxed": -10.5}, "range_in_decades": 0.4, "log10_of_D_at_the_edge": "the same"}, "400 °C": {"log10_of_D_in_cm²/s": {"r²SCAN": -9.6, "HSE06": -9.4, "DD-PBE0": -9.4, "HISS": -9.5, "HSE06, relaxed": -9.3}, "range_in_decades": 0.3, "log10_of_D_at_the_edge": "the same"}}, "Arrhenius_fit_of_D": {"activation_energy_eV": {"r²SCAN": 1.0, "HSE06": 0.91, "DD-PBE0": 0.91, "HISS": 1.28, "HSE06, relaxed": 0.96}, "log10_of_D0_in_cm²/s": {"r²SCAN": -2.1, "HSE06": -2.6, "DD-PBE0": -2.6, "HISS": 0.2, "HSE06, relaxed": -2.1}}, "notes": ["The defect was undone at 80 minima of charge +2, and gains of up to 0.45 eV were added back at 38 of all 492.", "In r²SCAN and HSE06 the level rests on a shallow neutral vacancy, whose electrons the band would probably take in a larger cell."], "run_times": ["rough r²SCAN relaxations of a search, in our DFT code, 288 runs (174 atoms): 65 to 3,393 s each on 4 vCPUs (AMD EPYC, Intel Xeon).", "rough r²SCAN searches for saddles, from guesses or nudged elastic bands, with their descents, in our DFT code, 376 runs (173 atoms): 97 to 4,563 s each on 4 vCPUs (AMD EPYC, Intel Xeon).", "rough r²SCAN nudged elastic bands with twice the images, and their saddles and descents, in our DFT code (173 atoms): 899 s on 8 vCPUs (Intel Xeon).", "r²SCAN relaxation and single point, in our DFT code, 9 runs (173 atoms): 160 to 641 s each on 8 vCPUs (AMD EPYC, Intel Xeon).", "single points in HSE06, DD-PBE0, HISS, with the search for lower states, in our DFT code, 21 runs (173 atoms): 42 to 97 s each on one H100.", "HSE06 relaxation and single point, in our DFT code, 9 runs (173 atoms): 23 to 48 s each on one H100.", "the whole cell's rough r²SCAN force constants, by finite differences, in our DFT code, 21 runs (173 atoms): 144 to 257 s each on one H100.", "r²SCAN saddle search and single point, in our DFT code, 12 runs (173 atoms): 207 to 948 s each on 8 vCPUs (AMD EPYC, Intel Xeon).", "HSE06 saddle search and single point, in our DFT code, 12 runs (173 atoms): 32 to 99 s each on one H100.", "the molecule O₂ in each method, in our DFT code (2 atoms): 76 s on one H200."]}